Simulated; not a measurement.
{"formula": "LaAgAl3", "space_group": "I4mm", "property": "plasma frequency and Fermi velocity", "method": {"name": "r²SCAN", "program": "The DFT code and BoltzTraP2 26.3.1", "known_error": "In our tests on 28 metals, its plasma frequencies missed the measured ones by 13% in the median and were mostly too high, most of all in the magnets Fe and FeSn, at 1.7 and 2.6 times the measured."}, "notes": ["BoltzTraP2 interpolated the bands from 180 irreducible k-points. The sums over the Fermi surface are at 300 K, without spin–orbit coupling. The plasma frequency is Drude's, unscreened. All electrons are taken to have one mean free path λ, which isn't calculated. Correlations that make electrons heavier are left out."], "structure": {"cell": {"a": 4.362, "c": 11.077}, "sites": [["La", "2a", 0, 0, 0], ["Ag", "2a", 0, 0, 0.364], ["Al", "2a", 0, 0, 0.5938], ["Al", "4b", 0, 0.5, 0.238]], "relaxed_in": "r²SCAN", "starting_structure": "a guess, made by putting other elements into another crystal's structure, and relaxing or resizing it with learned potentials"}, "values": {"plasma_frequency_eV": 4.03, "rms_fermi_velocity_1e5_m_per_s": 7.17, "resistivity_times_mean_free_path_1e-16_ohm_m2": 22.9, "lowest_plasma_frequency_eV": 3.58, "highest_plasma_frequency_eV": 4.24, "resistivity_times_mean_free_path_along_best_axis_1e-16_ohm_m2": 21.6, "resistivity_times_mean_free_path_along_worst_axis_1e-16_ohm_m2": 26.0}, "ground_state": {"method": "r²SCAN", "program": "dft", "energy_above_hull_meV_per_atom": 0, "magnetic_order": "none"}, "notes_on_the_results": {"notes": ["The plasma frequency is 4.24 eV in the ab plane and 3.58 along c, with a root mean square of 4.03. On their own k-mesh, these sums have 0.25 states per eV and atom at the Fermi level.", "The resistivity times λ is 21.6 × 10⁻¹⁶ Ω m² in the ab plane and 26.0 along c, with a harmonic mean of 22.9."]}, "run_times": {"this_property": ["r²SCAN single point with band energies, 3 runs (5 atoms, 512 k-points): from 14 s (bands at 180 k-points) to 26 s (bands at 320 k-points) on 4 vCPUs (AMD EPYC), summing to 59 s.", "BoltzTraP2, band interpolation and Boltzmann transport, 2 runs (5 atoms, 3 bands): 8 s (89 irreducible k-points) and 9 s (180 irreducible k-points) on 4 vCPUs (AMD EPYC).", "Together these used 5.1 vCPU-minutes."]}}